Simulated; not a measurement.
{"formula": "LiCa2IO6", "space_group": "P2_1/c", "property": "effective masses", "method": {"name": "r²SCAN without spin–orbit coupling or phonons, as the bare bands' conductivity masses, averaged over each edge's carriers at 300 K", "program": "The DFT code and BoltzTraP2 26.3.1", "known_error": "We have no test on bands as narrow as its holes', whose masses depend strongly on the functional, and whose real carriers often hop as small polarons, while in our tests the electrons' masses of 12 semiconductors were 8% off HSE06's."}, "notes": ["A carrier's mass is the harmonic mean over directions.", "The distance to the next band is the least at one k-point, among the states within 0.1 eV of the edge.", "Coordinates of k are in the reciprocal axes of the conventional cell.", "The remaining notes are on the crystal's structure and ground state.", "The gap in r²SCAN is typically 20 to 30% too narrow, by our tests."], "values": {"electron_mass_mₑ": 1.0, "electron_masses_by_direction_mₑ": {"along b": 0.84, "at 2° from c": 1.0, "at 2° from the normal to the bc plane": 1.2}, "electron_density_of_states_mass_mₑ": 0.97, "effective_density_of_conduction_states_at_300_K_per_cm3": 2.4e+19, "conduction_bottom_at": "Γ", "distance_to_the_next_conduction_band_eV": 0.64, "hole_mass_mₑ": 11, "hole_masses_by_direction_mₑ": {"along b": 9.8, "at 2° from a": 11, "at 2° from the normal to the ab plane": 14}, "hole_density_of_states_mass_mₑ": 16, "effective_density_of_valence_states_at_300_K_per_cm3": 1.6e+21, "valence_top_at": "zone-boundary point k = (0.5, 0, 0)", "distance_to_the_next_valence_band_eV": 0.0}, "structure": {"cell": {"a": 5.436, "b": 5.614, "c": 9.365, "beta": 124.93}, "sites": [["Li", "2a", 0, 0, 0], ["Ca", "4e", 0.2346, 0.0556, 0.7477], ["I", "2d", 0.5, 0, 0.5], ["O", "4e", 0.1767, 0.1861, 0.4574], ["O", "4e", 0.268, 0.7234, 0.4489], ["O", "4e", 0.3559, 0.0318, 0.2648]], "relaxed_in": "r²SCAN", "starting_structure": "a guess, made by putting other elements into another crystal's structure, and relaxing or resizing it with learned potentials"}, "ground_state": {"method": "r²SCAN", "program": "dft", "energy_above_hull_meV_per_atom": 0, "magnetic_order": "none"}, "run_times": {"this_property": ["r²SCAN single point with band energies, 5 runs (20 atoms, 36 k-points): from 7 s (bands at 74 k-points) to 23 s (bands at 112 k-points) on 16 vCPUs, summing to 74 s.", "BoltzTraP2, band interpolation and Boltzmann transport (20 atoms, 8 bands, 441 irreducible k-points): 8 s on 4 vCPUs (AMD EPYC).", "Together these used 20 vCPU-minutes."]}}